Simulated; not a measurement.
{"formula": "Y3NiZn3", "space_group": "Imm2", "property": "plasma frequency and Fermi velocity", "method": {"name": "r²SCAN", "program": "The DFT code and BoltzTraP2 26.3.1", "known_error": "In our tests on 28 metals, its plasma frequencies missed the measured ones by 13% in the median and were mostly too high, most of all in the magnets Fe and FeSn, at 1.7 and 2.6 times the measured."}, "notes": ["BoltzTraP2 interpolated the bands from 627 irreducible k-points. The sums over the Fermi surface are at 300 K, without spin–orbit coupling. The plasma frequency is Drude's, unscreened. All electrons are taken to have one mean free path λ, which isn't calculated. Correlations that make electrons heavier are left out.", "These are the figures of the magnetic order that is given, and can change much with that order."], "caution": "The crystal's structure or ground state is in some doubt; see the notes after the results.", "values": {"plasma_frequency_eV": 3.25, "rms_fermi_velocity_1e5_m_per_s": 3.32, "resistivity_times_mean_free_path_1e-16_ohm_m2": 16.6, "lowest_plasma_frequency_eV": 1.99, "highest_plasma_frequency_eV": 4.02, "resistivity_times_mean_free_path_along_best_axis_1e-16_ohm_m2": 11.6, "resistivity_times_mean_free_path_along_worst_axis_1e-16_ohm_m2": 46.4, "spin_polarisation_of_current_percent": -1}, "structure": {"cell": {"a": 3.763, "b": 4.33, "c": 18.34}, "sites": [["Y", "2a", 0, 0, 0], ["Y", "2a", 0, 0, 0.3703], ["Y", "2b", 0, 0.5, 0.1738], ["Ni", "2b", 0, 0.5, 0.6112], ["Zn", "2a", 0, 0, 0.544], ["Zn", "2a", 0, 0, 0.8188], ["Zn", "2b", 0, 0.5, 0.7421]], "relaxed_in": "r²SCAN", "starting_structure": "a guess, made by putting other elements into a known structure and scaling its cell"}, "ground_state": {"method": "r²SCAN", "program": "dft", "energy_above_hull_meV_per_atom": 36, "magnetic_order": "ferromagnetic", "kind_of_order_is_decided_in_this_method": false}, "notes_on_the_results": {"notes": ["The plasma frequency is 4.02 eV along a, 3.41 along b and 1.99 along c, with a root mean square of 3.25.", "The resistivity times λ is 11.6 × 10⁻¹⁶ Ω m² along a, 13.7 along b and 46.4 along c, with a harmonic mean of 16.6.", "The mean plasma frequency is 2.29 eV for the majority spin and 2.31 eV for the minority spin, which add in squares. In these sums the two spins have 0.40 and 0.38 states per eV and atom, with root-mean-square velocities of 3.26 and 3.39 × 10⁵ m/s. With one relaxation time, the current's spin polarisation is 1%, in favour of the minority spin.", "The remaining notes are on the crystal's structure and ground state.", "The magnetic order is undecided, since a rougher run with opposed spins, which are slight within the atomic spheres, ended near or below parallel spins and wasn't followed up. DFT often gives a metal weak moments that the real one lacks, so this one's may not be real."]}, "run_times": {"this_property": ["r²SCAN single point with band energies, 5 runs (7 atoms, 640 k-points, spin-polarised): from 44 s (bands at 272 k-points) to 60 s (bands at 320 k-points) on 16 vCPUs (AMD EPYC), summing to 4.2 min.", "BoltzTraP2, band interpolation and Boltzmann transport, 3 runs (7 atoms, 16 bands): from 6 s (98 irreducible k-points) to 10 s (627 irreducible k-points) on 4 vCPUs (AMD EPYC), summing to 23 s.", "Together these used 68 vCPU-minutes."]}}